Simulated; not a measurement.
{"material": "Pnma Nd₂S₃(100) on Pm-3m Ca₃PN(110)", "family": "junctions of semiconductors and insulators", "design": {"substrate": "Ca3PN", "film": "Nd2S3", "fit": 1}, "method": "One abrupt interface between two stoichiometric slabs in vacuum, at 0 K, with the film strained to the substrate. Indices are on the axes of each space group's standard setting. Each crystal was relaxed beforehand in r²SCAN+rVV10 in VASP. The learned potential PET-MAD ranked its faces and endings, and with D3 chose the arrangement, and but for magnetic metals and some other magnets set the film's thinning and inner displacements and each slab's far face, which DFT holds as they are. r²SCAN+rVV10 in our DFT code (PAW, 480 eV, dipole correction) relaxed up to 6 Å on each side of the interface, and the same atoms of each slab alone, for up to three pairs of endings. The values are those of the pair with the highest work of separation less the cost of its two cuts, which is the potential's less what the bare slabs gain in DFT. Band edges are those of the unstrained bulk crystals in HSE06, plus any spin–orbit shift from r²SCAN in VASP, lined up by the atoms' potentials in each slab's middle, and followed to the interface along any field there.", "check_against_measurements": {"summary": "The valence offsets were compared with published measurements on 103 pairs, whatever face was measured, and the conduction offsets on 40, many of them derived from measured gaps. They were 0.91 and 0.93 eV off (root mean square). Half of the valence offsets were within 0.38 eV, but 19 missed by over 1 eV, and the worst by 3.9 eV. Sorted afterwards, those with a face that is said to be made neutral by a partly filled plane, or with a warning of a field, did no better than predicting no change, and those with a gap of over 6 eV were about 1.2 eV off. The work and the dipole are unchecked. About a fifth of the library was added after this comparison: most of its magnets, ordered alloys and semimetals, every crystal of over 24 atoms, and those with Pr, Nd or a noble gas.", "properties": {"valence offset": {"bar": "missed, with a mean error in a change of 0.92 eV, against a bar of 0.35 and 1.76 for predicting no change", "least_change_taken_as_resolved": "0.95 eV"}, "conduction offset": {"bar": "missed, with a mean error in a change of 0.70 eV, against a bar of 0.35 and 1.42 for predicting no change", "least_change_taken_as_resolved": "0.95 eV"}}}, "warnings": ["The 4f electrons of Nd are held in the core, as for a trivalent atom, by pslibrary's PAW files with an added f projector that was set by agreement with VASP.", "In real Nd₂S₃, 4f levels can lie inside this gap, which may then be narrower, and neither code has them.", "Nothing tests how far the two crystals would react in time, or whether this interface could be grown. Other faces, endings or oxygen contents can give very different values."], "caution": "Some of these results are doubtful; see the notes after them.", "substrate": {"formula": "Ca3PN", "space_group": "Pm-3m", "lattice_lengths_A": [4.697, 4.697, 4.697], "face": "(110)", "cells_in_the_ending": 1, "outer_planes_before_relaxing": "Ca, CaPN at 1.7 Å (the cut goes through a plane of Ca₂, and leaves it partly filled, with Ca)", "on_the_relaxed_bare_face": "each element's outermost atom lies at a depth of 0.0 Å for Ca, 1.0 Å for N and 1.2 Å for P", "hse06_gap_eV": 1.62, "r2scan_rvv10_gap_without_spin_orbit_coupling_eV": 1.11, "spin_orbit_coupling_included": false, "bare_ionisation_energy_eV": 2.17, "bare_electron_affinity_eV": 0.55}, "film": {"formula": "Nd2S3", "space_group": "Pnma", "lattice_lengths_A": [7.478, 4.044, 15.62], "face": "(100)", "cells_in_the_ending": 1, "outer_planes_before_relaxing": "S, NdS₂ at 1.0 Å, Nd₂ at 1.8 Å, NdS₂ at 2.6 Å (the cut goes through a plane of S₂, and leaves it partly filled, with S)", "on_the_relaxed_bare_face": "each element's outermost atom lies at a depth of 0.0 Å for S and 1.0 Å for Nd", "note": "The lattice lengths are the unstrained crystal's, and the bare levels the strained film's.", "hse06_gap_eV": 1.43, "r2scan_rvv10_gap_without_spin_orbit_coupling_eV": 1.03, "spin_orbit_coupling_included": true, "bare_ionisation_energy_eV": 6.6, "bare_electron_affinity_eV": 5.17}, "fit": "2 cells of Nd₂S₃(100) on 4 of Ca₃PN(110), with [010] along [1-11], in 124.8 Å² and 260 atoms; the film is strained by +4.0% and −5.0% in the plane and +0.9% along its normal", "values": {"valence_offset_eV": -1.51, "conduction_offset_eV": -1.7, "work_of_separation_J_per_m2": 0.95, "shortest_distance_across_A": 2.22, "interface_dipole_eV": 2.91, "alignment": "a broken gap (type III), with the lower conduction edge in Nd₂S₃ and the higher valence edge in Ca₃PN"}, "standard_errors": {"valence_offset_eV": 0.2, "conduction_offset_eV": 0.2, "interface_dipole_eV": 0.2}, "definitions": {"valence_offset_eV": "The film's valence edge less the substrate's.", "conduction_offset_eV": "The film's conduction edge less the substrate's.", "work_of_separation_J_per_m2": "The energy to part the interface into two relaxed slabs, with the film still strained.", "shortest_distance_across_A": "The shortest distance between an atom of the substrate and one of the film.", "interface_dipole_eV": "How far joining raises the film's levels against the substrate's, from where a common vacuum level puts them.", "standard_errors": "Rough allowances for tied endings, a field in a slab, charge in r²SCAN's bands or a semimetal's gap on the k-mesh. They aren't statistical, and leave out the method's own error."}, "search": ["the learned potential PET-MAD, with D3's dispersion, relaxed 32 placings, and has a work of separation of 1.09 J/m² for this one", "Ca₃PN ends, before relaxing and in one cell of its face, in Ca, CaPN at 1.7 Å (the cut goes through a plane of Ca₂, and leaves it partly filled, with Ca)", "Nd₂S₃ ends, before relaxing and in one cell of its face, in S, NdS₂ at 1.0 Å, Nd₂ at 1.8 Å, NdS₂ at 2.6 Å (the cut goes through a plane of S₂, and leaves it partly filled, with S)", "the potential has no spin, and was given La in place of Nd"], "other_endings": [], "bonding": "shortest distance across 2.22 Å (Nd–N, the film's atom first); contacts within 1.17 times their covalent radii and 0.7 Å of both atoms' shortest: Nd–N 0.8 per nm² at 2.22 Å, S–Ca 7.2 per nm² at 2.70–3.10 Å", "structure": {"cell_A": [[4.697, 6.643, 0.0], [-14.092, 6.643, 0.0], [0.0, 0.0, 60.48]], "symbols": "Ca Ca P N Ca Ca Ca P N Ca Ca Ca P N Ca Ca Ca P N Ca Ca Ca P N Ca Ca Ca P N Ca Ca Ca P N Ca Ca Ca P N Ca Ca Ca P N Ca Ca Ca P N Ca Ca Ca P N Ca Ca Ca P N Ca Ca Ca P N Ca Ca Ca P N Ca Ca Ca P N Ca Ca Ca P N Ca Ca Ca P N Ca Ca Ca P N Ca Ca Ca P N Ca Ca Ca P N Ca Ca Ca P N Ca Ca Ca P N Ca Ca Ca P N Ca Ca Ca P N Ca Ca Ca P N Ca Ca Ca P N Ca Ca Ca P N Ca Ca Ca P N Ca S S Nd S Nd Nd S Nd S S S S Nd S Nd Nd S Nd S S S S Nd S Nd Nd S Nd S S S S Nd S Nd Nd S Nd S S S S Nd S Nd Nd S Nd S S S S Nd S Nd Nd S Nd S S S S Nd S Nd Nd S Nd S S S S Nd S Nd Nd S Nd S S S S Nd S Nd Nd S Nd S S S S Nd S Nd Nd S Nd S S S S Nd S Nd Nd S Nd S S S S Nd S Nd Nd S Nd S S", "substrate_atoms": 140, "positions_from_the_learned_potential_A": [[-7.05, 12.08, 6.96], [-9.4, 9.73, 8.0], [-9.4, 6.52, 8.31], [-7.05, 10.11, 8.02], [-7.05, 8.06, 9.49], [-7.05, 11.34, 9.99], [-9.4, 6.69, 11.39], [-9.4, 9.92, 11.45], [-7.05, 6.62, 11.38], [-7.05, 11.63, 13.03], [-7.05, 8.3, 13.03], [-9.39, 9.96, 14.69], [-9.39, 6.64, 14.69], [-7.05, 9.96, 14.69], [-7.05, 8.3, 16.36], [-7.05, 11.63, 16.36], [-9.39, 6.64, 18.02], [-9.39, 9.96, 18.02], [-7.05, 6.64, 18.02], [-7.05, 11.63, 19.68], [-7.05, 8.3, 19.68], [-9.39, 9.96, 21.34], [-9.39, 6.64, 21.34], [-7.05, 9.96, 21.34], [-7.05, 8.3, 23.0], [-7.05, 11.63, 23.0], [-9.37, 6.52, 24.8], [-9.36, 9.9, 24.51], [-7.04, 6.64, 24.71], [-7.25, 11.4, 26.12], [-7.13, 8.05, 26.74], [-9.8, 9.32, 28.73], [-9.41, 6.4, 27.91], [-7.09, 9.87, 28.73], [-7.38, 12.32, 29.08], [-7.05, 5.43, 6.96], [-4.7, 9.73, 8.0], [-4.7, 6.52, 8.31], [-7.05, 3.47, 8.02], [-2.35, 8.06, 9.49], [-7.05, 4.7, 9.99], [-4.7, 6.69, 11.39], [-4.7, 9.92, 11.45], [-2.35, 6.62, 11.38], [-7.05, 4.98, 13.03], [-2.35, 8.3, 13.03], [-4.7, 9.96, 14.69], [-4.7, 6.64, 14.69], [-2.35, 9.96, 14.69], [-2.35, 8.3, 16.36], [-7.05, 4.98, 16.36], [-4.7, 6.64, 18.02], [-4.7, 9.96, 18.02], [-2.35, 6.64, 18.02], [-7.05, 4.98, 19.68], [-2.35, 8.3, 19.68], [-4.7, 9.96, 21.34], [-4.7, 6.64, 21.34], [-2.35, 9.96, 21.34], [-2.35, 8.3, 23.0], [-7.05, 4.98, 23.0], [-4.71, 6.99, 24.67], [-4.73, 10.03, 24.49], [-2.37, 6.61, 24.64], [-6.7, 4.65, 26.06], [-2.16, 8.08, 26.55], [-4.47, 9.75, 28.29], [-4.67, 6.72, 27.61], [-6.82, 3.35, 27.96], [-6.8, 5.35, 29.03], [2.34, 5.43, 6.96], [-0.0, 3.08, 8.0], [-9.4, 13.17, 8.31], [2.34, 3.47, 8.02], [-11.74, 8.06, 9.49], [2.35, 4.7, 9.99], [-0.0, 0.04, 11.39], [-0.01, 3.27, 11.45], [-11.75, 6.62, 11.38], [2.35, 4.98, 13.03], [-11.74, 8.3, 13.03], [-0.0, 3.32, 14.69], [0.0, 0.0, 14.69], [2.35, 3.32, 14.69], [-11.74, 8.3, 16.36], [2.35, 4.98, 16.36], [0.0, 0.0, 18.02], [-0.0, 3.32, 18.02], [-11.74, 6.64, 18.02], [2.35, 4.98, 19.68], [-11.74, 8.3, 19.68], [-0.0, 3.32, 21.34], [0.0, 0.0, 21.34], [2.35, 3.32, 21.34], [-11.74, 8.3, 23.0], [2.35, 4.98, 23.0], [-0.01, 0.2, 24.57], [0.05, 3.29, 24.47], [-11.74, 6.59, 24.69], [2.68, 4.8, 26.13], [-11.79, 8.21, 26.45], [-0.03, 3.31, 27.95], [-0.03, 0.08, 27.5], [2.35, 3.51, 27.98], [2.47, 5.58, 29.17], [-2.35, 5.43, 6.96], [-4.7, 3.08, 8.0], [-0.01, 6.52, 8.31], [-2.35, 3.47, 8.02], [-2.35, 1.42, 9.49], [-2.35, 4.7, 9.99], [-0.0, 6.69, 11.39], [-4.7, 3.27, 11.45], [2.35, 6.62, 11.38], [-2.35, 4.98, 13.03], [-2.35, 1.66, 13.03], [-4.7, 3.32, 14.69], [-0.0, 6.64, 14.69], [-2.35, 3.32, 14.69], [-2.35, 1.66, 16.36], [-2.35, 4.98, 16.36], [-0.0, 6.64, 18.02], [-4.7, 3.32, 18.02], [2.35, 6.64, 18.02], [-2.35, 4.98, 19.68], [-2.35, 1.66, 19.68], [-4.7, 3.32, 21.34], [-0.0, 6.64, 21.34], [-2.35, 3.32, 21.34], [-2.35, 1.66, 23.0], [-2.35, 4.98, 23.0], [-0.01, 6.44, 24.72], [-4.71, 3.21, 24.37], [2.35, 6.63, 24.61], [-2.83, 4.72, 26.1], [-2.44, 1.5, 26.5], [-4.62, 2.63, 28.74], [0.05, 6.46, 27.73], [-2.46, 3.43, 27.97], [-2.41, 5.48, 29.06], [0.76, 5.6, 53.52], [-6.29, 3.52, 52.99], [-1.18, 7.26, 52.48], [-8.36, 7.94, 52.61], [2.91, 6.52, 51.98], [-6.43, 6.28, 51.64], [0.92, 8.2, 50.84], [-8.06, 10.26, 51.03], [-10.87, 10.33, 51.25], [-6.0, 8.5, 49.87], [-2.26, 8.15, 49.75], [2.75, 6.45, 48.93], [-0.09, 6.27, 48.68], [-9.3, 8.6, 48.72], [-6.56, 3.78, 48.0], [-11.26, 10.42, 47.72], [0.15, 8.61, 47.05], [-7.16, 9.58, 47.03], [-6.72, 6.5, 46.89], [-9.3, 11.45, 46.01], [1.0, 5.3, 45.88], [-6.28, 3.61, 45.01], [-1.14, 7.18, 44.87], [-8.45, 8.15, 44.85], [2.96, 6.33, 44.18], [-6.44, 6.34, 43.94], [0.95, 8.15, 43.27], [-8.19, 10.5, 43.25], [-10.98, 10.25, 43.12], [-6.05, 8.62, 42.24], [-2.25, 8.13, 42.11], [2.68, 6.5, 41.23], [-0.11, 6.26, 41.1], [-9.25, 8.6, 41.08], [-6.56, 3.78, 40.41], [-11.26, 10.42, 40.17], [0.15, 8.61, 39.5], [-7.16, 9.58, 39.48], [-6.72, 6.5, 39.34], [-9.3, 11.45, 38.47], [1.0, 5.3, 38.34], [-6.28, 3.61, 37.46], [-1.14, 7.18, 37.32], [-8.45, 8.15, 37.3], [2.96, 6.33, 36.64], [-6.46, 6.33, 36.43], [1.05, 8.09, 35.48], [-8.15, 10.45, 35.55], [-11.05, 10.36, 35.35], [-6.02, 8.6, 34.68], [-2.26, 8.23, 34.54], [2.37, 6.47, 32.32], [-0.26, 6.47, 33.32], [-9.14, 8.56, 33.35], [-6.64, 3.86, 32.89], [-11.25, 10.18, 32.51], [-4.74, 2.29, 31.59], [-7.08, 9.43, 30.96], [-6.65, 6.5, 31.47], [-9.38, 11.25, 30.72], [-1.59, 2.28, 53.52], [-3.94, 6.84, 52.99], [-3.53, 3.94, 52.48], [-6.01, 11.26, 52.61], [0.56, 3.2, 51.98], [-4.08, 9.6, 51.64], [-1.43, 4.88, 50.84], [-10.41, 6.94, 51.03], [-13.22, 7.01, 51.25], [-8.35, 5.18, 49.87], [-4.61, 4.83, 49.75], [0.4, 3.12, 48.93], [-2.43, 2.95, 48.68], [-6.95, 11.92, 48.72], [-4.21, 7.1, 48.0], [-13.61, 7.09, 47.72], [-2.2, 5.28, 47.05], [-9.51, 6.25, 47.03], [-4.37, 9.82, 46.89], [-11.65, 8.13, 46.01], [-1.35, 1.98, 45.88], [-3.93, 6.93, 45.01], [-3.49, 3.85, 44.87], [-6.1, 11.47, 44.85], [0.61, 3.01, 44.18], [-4.09, 9.66, 43.94], [-1.4, 4.83, 43.27], [-10.54, 7.18, 43.25], [-13.32, 6.93, 43.12], [-8.4, 5.3, 42.24], [-4.6, 4.81, 42.11], [0.33, 3.18, 41.23], [-2.46, 2.93, 41.1], [-6.9, 11.93, 41.08], [-4.21, 7.1, 40.41], [-13.61, 7.09, 40.17], [-2.2, 5.28, 39.5], [-9.51, 6.25, 39.48], [-4.37, 9.82, 39.34], [-11.65, 8.13, 38.47], [-1.35, 1.98, 38.34], [-3.93, 6.93, 37.46], [-3.49, 3.85, 37.32], [-6.1, 11.47, 37.3], [0.61, 3.01, 36.64], [-4.11, 9.65, 36.45], [-1.34, 4.8, 35.55], [-10.53, 7.16, 35.64], [-13.42, 6.99, 35.29], [-8.45, 5.3, 34.6], [-4.64, 4.93, 34.52], [0.11, 3.2, 32.84], [-2.65, 3.16, 33.31], [-6.97, 11.74, 33.19], [-4.32, 7.28, 32.9], [-13.65, 6.97, 32.39], [-2.4, 5.57, 31.75], [-9.49, 6.2, 31.87], [-4.24, 9.92, 31.19], [-11.53, 7.88, 30.77]], "relaxed_positions_A": [[-7.05, 12.08, 6.96], [-9.4, 9.73, 8.0], [-9.4, 6.52, 8.31], [-7.05, 10.11, 8.02], [-7.05, 8.06, 9.49], [-7.05, 11.34, 9.99], [-9.4, 6.69, 11.39], [-9.4, 9.92, 11.45], [-7.05, 6.62, 11.38], [-7.05, 11.63, 13.03], [-7.05, 8.3, 13.03], [-9.39, 9.96, 14.69], [-9.39, 6.64, 14.69], [-7.05, 9.96, 14.69], [-7.05, 8.3, 16.36], [-7.05, 11.63, 16.36], [-9.39, 6.64, 18.02], [-9.39, 9.96, 18.02], [-7.05, 6.64, 18.02], [-7.05, 11.63, 19.68], [-7.05, 8.3, 19.68], [-9.39, 9.96, 21.34], [-9.39, 6.64, 21.34], [-7.05, 9.96, 21.34], [-7.05, 8.3, 23.0], [-7.05, 11.63, 23.0], [-9.38, 6.53, 24.79], [-9.35, 9.88, 24.55], [-7.04, 6.64, 24.74], [-7.26, 11.42, 26.14], [-7.1, 8.08, 26.67], [-9.79, 9.33, 28.77], [-9.42, 6.41, 28.02], [-7.08, 9.91, 28.83], [-7.4, 12.33, 29.13], [-7.05, 5.43, 6.96], [-4.7, 9.73, 8.0], [-4.7, 6.52, 8.31], [-7.05, 3.47, 8.02], [-2.35, 8.06, 9.49], [-7.05, 4.7, 9.99], [-4.7, 6.69, 11.39], [-4.7, 9.92, 11.45], [-2.35, 6.62, 11.38], [-7.05, 4.98, 13.03], [-2.35, 8.3, 13.03], [-4.7, 9.96, 14.69], [-4.7, 6.64, 14.69], [-2.35, 9.96, 14.69], [-2.35, 8.3, 16.36], [-7.05, 4.98, 16.36], [-4.7, 6.64, 18.02], [-4.7, 9.96, 18.02], [-2.35, 6.64, 18.02], [-7.05, 4.98, 19.68], [-2.35, 8.3, 19.68], [-4.7, 9.96, 21.34], [-4.7, 6.64, 21.34], [-2.35, 9.96, 21.34], [-2.35, 8.3, 23.0], [-7.05, 4.98, 23.0], [-4.7, 6.95, 24.67], [-4.74, 10.01, 24.55], [-2.37, 6.62, 24.66], [-6.71, 4.64, 26.08], [-2.18, 8.1, 26.56], [-4.46, 9.77, 28.38], [-4.64, 6.74, 27.63], [-6.82, 3.4, 28.02], [-6.78, 5.45, 29.02], [2.34, 5.43, 6.96], [-0.0, 3.08, 8.0], [-9.4, 13.17, 8.31], [2.34, 3.47, 8.02], [-11.74, 8.06, 9.49], [2.35, 4.7, 9.99], [-0.0, 0.04, 11.39], [-0.01, 3.27, 11.45], [-11.75, 6.62, 11.38], [2.35, 4.98, 13.03], [-11.74, 8.3, 13.03], [0.0, 3.32, 14.69], [0.0, 0.0, 14.69], [2.35, 3.32, 14.69], [-11.74, 8.3, 16.36], [2.35, 4.98, 16.36], [0.0, 0.0, 18.02], [0.0, 3.32, 18.02], [-11.74, 6.64, 18.02], [2.35, 4.98, 19.68], [-11.74, 8.3, 19.68], [0.0, 3.32, 21.34], [0.0, 0.0, 21.34], [2.35, 3.32, 21.34], [-11.74, 8.3, 23.0], [2.35, 4.98, 23.0], [-0.01, 0.19, 24.59], [0.05, 3.29, 24.52], [-11.74, 6.59, 24.71], [2.68, 4.8, 26.15], [-11.79, 8.21, 26.45], [-0.03, 3.32, 27.92], [-0.03, 0.07, 27.52], [2.35, 3.52, 28.02], [2.48, 5.58, 29.17], [-2.35, 5.43, 6.96], [-4.7, 3.08, 8.0], [-0.01, 6.52, 8.31], [-2.35, 3.47, 8.02], [-2.35, 1.42, 9.49], [-2.35, 4.7, 9.99], [-0.0, 6.69, 11.39], [-4.7, 3.27, 11.45], [2.35, 6.62, 11.38], [-2.35, 4.98, 13.03], [-2.35, 1.66, 13.03], [-4.7, 3.32, 14.69], [0.0, 6.64, 14.69], [-2.35, 3.32, 14.69], [-2.35, 1.66, 16.36], [-2.35, 4.98, 16.36], [0.0, 6.64, 18.02], [-4.7, 3.32, 18.02], [2.35, 6.64, 18.02], [-2.35, 4.98, 19.68], [-2.35, 1.66, 19.68], [-4.7, 3.32, 21.34], [0.0, 6.64, 21.34], [-2.35, 3.32, 21.34], [-2.35, 1.66, 23.0], [-2.35, 4.98, 23.0], [-0.0, 6.45, 24.74], [-4.71, 3.24, 24.4], [2.35, 6.63, 24.63], [-2.8, 4.73, 26.12], [-2.44, 1.5, 26.51], [-4.63, 2.65, 28.76], [0.06, 6.47, 27.76], [-2.46, 3.45, 28.0], [-2.38, 5.49, 29.07], [0.74, 5.59, 53.33], [-6.3, 3.51, 52.8], [-1.2, 7.25, 52.29], [-8.38, 7.93, 52.42], [2.89, 6.51, 51.79], [-6.44, 6.27, 51.46], [0.9, 8.19, 50.65], [-8.08, 10.25, 50.85], [-10.89, 10.32, 51.06], [-6.02, 8.49, 49.68], [-2.28, 8.14, 49.56], [2.73, 6.44, 48.74], [-0.1, 6.26, 48.5], [-9.32, 8.59, 48.53], [-6.57, 3.77, 47.82], [-11.28, 10.41, 47.53], [0.13, 8.6, 46.86], [-7.18, 9.57, 46.84], [-6.74, 6.49, 46.7], [-9.32, 11.44, 45.82], [0.98, 5.29, 45.7], [-6.3, 3.6, 44.82], [-1.16, 7.17, 44.68], [-8.46, 8.14, 44.66], [2.94, 6.32, 43.99], [-6.45, 6.33, 43.76], [0.93, 8.14, 43.09], [-8.2, 10.49, 43.07], [-10.99, 10.24, 42.93], [-6.06, 8.61, 42.05], [-2.27, 8.12, 41.93], [2.66, 6.49, 41.05], [-0.13, 6.25, 40.91], [-9.26, 8.6, 40.89], [-6.58, 3.77, 40.22], [-11.28, 10.41, 39.99], [0.13, 8.6, 39.31], [-7.18, 9.57, 39.3], [-6.74, 6.49, 39.16], [-9.32, 11.44, 38.28], [0.98, 5.29, 38.15], [-6.3, 3.6, 37.27], [-1.16, 7.17, 37.14], [-8.46, 8.14, 37.12], [2.94, 6.32, 36.45], [-6.47, 6.33, 36.3], [1.03, 8.11, 35.42], [-8.15, 10.41, 35.44], [-11.04, 10.32, 35.31], [-6.03, 8.58, 34.61], [-2.29, 8.24, 34.46], [2.39, 6.43, 32.58], [-0.3, 6.53, 33.26], [-9.16, 8.53, 33.33], [-6.65, 3.85, 32.84], [-11.27, 10.15, 32.52], [-4.73, 2.28, 31.63], [-7.09, 9.42, 31.0], [-6.69, 6.48, 31.52], [-9.39, 11.26, 30.82], [-1.61, 2.27, 53.33], [-3.96, 6.83, 52.8], [-3.55, 3.93, 52.29], [-6.03, 11.25, 52.42], [0.54, 3.19, 51.79], [-4.09, 9.59, 51.46], [-1.44, 4.87, 50.65], [-10.43, 6.93, 50.85], [-13.23, 7.0, 51.06], [-8.37, 5.17, 49.68], [-4.63, 4.82, 49.56], [0.38, 3.12, 48.74], [-2.45, 2.94, 48.5], [-6.97, 11.91, 48.53], [-4.22, 7.09, 47.82], [-13.63, 7.09, 47.53], [-2.22, 5.28, 46.86], [-9.53, 6.25, 46.84], [-4.39, 9.81, 46.7], [-11.66, 8.12, 45.82], [-1.37, 1.97, 45.7], [-3.95, 6.92, 44.82], [-3.51, 3.85, 44.68], [-6.12, 11.46, 44.66], [0.59, 3.0, 43.99], [-4.1, 9.65, 43.76], [-1.42, 4.82, 43.09], [-10.55, 7.17, 43.07], [-13.34, 6.92, 42.93], [-8.41, 5.29, 42.05], [-4.62, 4.8, 41.93], [0.31, 3.17, 41.05], [-2.48, 2.93, 40.91], [-6.92, 11.92, 40.89], [-4.23, 7.09, 40.22], [-13.63, 7.09, 39.99], [-2.22, 5.28, 39.31], [-9.53, 6.25, 39.3], [-4.39, 9.81, 39.16], [-11.66, 8.12, 38.28], [-1.37, 1.97, 38.15], [-3.95, 6.92, 37.27], [-3.51, 3.85, 37.14], [-6.12, 11.46, 37.12], [0.59, 3.0, 36.45], [-4.12, 9.64, 36.31], [-1.35, 4.82, 35.46], [-10.53, 7.13, 35.51], [-13.4, 6.97, 35.28], [-8.44, 5.28, 34.55], [-4.65, 4.92, 34.45], [0.11, 3.12, 32.93], [-2.66, 3.19, 33.25], [-6.94, 11.77, 33.23], [-4.34, 7.26, 32.84], [-13.64, 6.93, 32.46], [-2.4, 5.57, 31.77], [-9.51, 6.19, 31.84], [-4.3, 9.87, 31.32], [-11.55, 7.86, 30.86]], "largest_force_eV_per_A": 0.035}, "notes_on_the_results": {"warnings": ["Ca₃PN's bare levels, and so the dipole, are those of its partly filled plane, and may be far from a real surface's. So may the line-up, where the crystals hardly bond.", "Nd₂S₃'s bare levels, and so the dipole, are those of its partly filled plane, and may be far from a real surface's. So may the line-up, where the crystals hardly bond.", "In r²SCAN's narrower gaps the two crystals' bands overlap, so charge that passes between them may make the offsets too small."]}, "run_times": ["structure search with the learned potential PET-MAD and D3 (260 atoms): 755 s on 16 vCPUs (AMD EPYC).", "r²SCAN+rVV10 potentials and edges of a bulk crystal in our DFT code, 2 runs (5 to 20 atoms): 4 to 6 s each on 16 vCPUs (AMD EPYC).", "HSE06 band edges of a bulk crystal in our DFT code (5 atoms): 7 s on 16 vCPUs (AMD EPYC).", "HSE06 band edges of a bulk crystal in our DFT code (20 atoms): 16 s on 60 vCPUs (AMD EPYC).", "r²SCAN+rVV10 relaxation of a slab in our DFT code, 3 runs (120 to 260 atoms): 185 to 1,170 s each on 16 vCPUs (AMD EPYC, Intel Xeon).", "r²SCAN+rVV10 single point of a slab in our DFT code (260 atoms): 322 s on 60 vCPUs (Intel Xeon).", "r²SCAN+rVV10 single point of a slab in our DFT code, 2 runs (120 to 140 atoms): 70 to 182 s each on 16 vCPUs (AMD EPYC)."]}